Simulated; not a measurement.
{"formula": "BaTeF", "space_group": "C2/m", "property": "Bader charges", "method": {"name": "r²SCAN+rVV10, with Bader's analysis of the density", "program": "our DFT code", "known_error": "In our tests on over 100 crystals, our DFT code's and VASP's mean charges of an element differed by 0.01 e in the median, and by about 0.3 e at most, in perchlorates, where our DFT code's match a calculation with all the electrons."}, "notes": ["A Bader charge is not an oxidation state: in a salt it's usually smaller, and in an alloy it also counts how the atoms share the space.", "Our own script averages the atoms' charges, and gives any maximum of the density on a bond between two like atoms of a non-metal or metalloid to those atoms.", "The values leave out spin–orbit coupling.", "The remaining notes are on the crystal's structure and ground state.", "The gap in r²SCAN+rVV10 is typically 20 to 30% too narrow, by our tests."], "values": {"mean_charges_e": {"Ba": 1.56, "Te": -0.7, "F": -0.87}, "mean_basin_volumes_Å3": {"Ba": 25.5, "Te": 42.5, "F": 14.8}}, "structure": {"cell": {"a": 6.552, "b": 6.622, "c": 7.82, "beta": 102.62}, "sites": [["Ba", "4i", 0.2177, 0, 0.8233], ["Te", "4i", 0.332, 0, 0.3616], ["F", "4g", 0, 0.2354, 0]], "relaxed_in": "r²SCAN+rVV10", "starting_structure": "a guess, made by putting other elements into another crystal's structure, and relaxing or resizing it with learned potentials"}, "ground_state": {"method": "r²SCAN+rVV10", "program": "our DFT code", "energy_above_hull_meV_per_atom": 30, "magnetic_order": "none"}, "run_times": {"this_property": ["Our DFT code, r²SCAN+rVV10 single point with Bader charges (6 atoms, 240 k-points): 18 s on 4 vCPUs (AMD EPYC)."]}}